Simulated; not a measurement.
{"material": "F-43m InP(110) on Pnma LaYO₃(100)", "family": "junctions of semiconductors and insulators", "design": {"substrate": "LaYO3", "film": "InP", "fit": 1}, "method": "One abrupt interface between two stoichiometric slabs in vacuum, at 0 K, with the film strained to the substrate. Indices are on the axes of each space group's standard setting. Each crystal was relaxed beforehand in r²SCAN+rVV10 in VASP. The learned potential PET-MAD ranked its faces and endings, and with D3 chose the arrangement, and but for magnetic metals and some other magnets set the film's thinning and inner displacements and each slab's far face, which DFT holds as they are. r²SCAN+rVV10 in our DFT code (PAW, 480 eV, dipole correction) relaxed up to 6 Å on each side of the interface, and the same atoms of each slab alone, for up to three pairs of endings. The values are those of the pair with the highest work of separation less the cost of its two cuts, which is the potential's less what the bare slabs gain in DFT. Band edges are those of the unstrained bulk crystals in HSE06, plus any spin–orbit shift from r²SCAN in VASP, lined up by the atoms' potentials in each slab's middle, and followed to the interface along any field there.", "check_against_measurements": {"summary": "The valence offsets were compared with published measurements on 103 pairs, whatever face was measured, and the conduction offsets on 40, many of them derived from measured gaps. They were 0.91 and 0.93 eV off (root mean square). Half of the valence offsets were within 0.38 eV, but 19 missed by over 1 eV, and the worst by 3.9 eV. Sorted afterwards, those with a face that is said to be made neutral by a partly filled plane, or with a warning of a field, did no better than predicting no change, and those with a gap of over 6 eV were about 1.2 eV off. The work and the dipole are unchecked. About a fifth of the library was added after this comparison: most of its magnets, ordered alloys and semimetals, every crystal of over 24 atoms, and those with Pr, Nd or a noble gas.", "properties": {"valence offset": {"bar": "missed, with a mean error in a change of 0.92 eV, against a bar of 0.35 and 1.76 for predicting no change", "least_change_taken_as_resolved": "0.95 eV"}, "conduction offset": {"bar": "missed, with a mean error in a change of 0.70 eV, against a bar of 0.35 and 1.42 for predicting no change", "least_change_taken_as_resolved": "0.95 eV"}}}, "known_limit": "Our DFT code often warns that a k-mesh, which is shifted off Γ, lacks the crystal's symmetry. For 107 bulk crystals with that warning, the HSE06 gaps were within 0.1 eV of VASP's. Its effect on the slabs is untested.", "warnings": ["Nothing tests how far the two crystals would react in time, or whether this interface could be grown. Other faces, endings or oxygen contents can give very different values."], "substrate": {"formula": "LaYO3", "space_group": "Pnma", "lattice_lengths_A": [6.075, 8.487, 5.868], "face": "(100)", "cells_in_the_ending": 1, "outer_planes_before_relaxing": "O₂, LaO at 0.8 Å, Y₂ at 1.2 Å, LaO at 1.5 Å", "on_the_relaxed_bare_face": "each element's outermost atom lies at a depth of 0.0 Å for O, 0.6 Å for La and 0.8 Å for Y", "hse06_gap_eV": 6.36, "r2scan_rvv10_gap_without_spin_orbit_coupling_eV": 4.99, "spin_orbit_coupling_included": true, "bare_ionisation_energy_eV": 6.52, "bare_electron_affinity_eV": 0.17}, "film": {"formula": "InP", "space_group": "F-43m", "lattice_lengths_A": [5.886, 5.886, 5.886], "face": "(110)", "cells_in_the_ending": 1, "outer_planes_before_relaxing": "InP, InP at 2.1 Å", "on_the_relaxed_bare_face": "each element's outermost atom lies at a depth of 0.0 Å for P and 0.7 Å for In", "note": "The lattice lengths are the unstrained crystal's, and the bare levels the strained film's.", "hse06_gap_eV": 1.38, "r2scan_rvv10_gap_without_spin_orbit_coupling_eV": 1.06, "spin_orbit_coupling_included": true, "bare_ionisation_energy_eV": 5.63, "bare_electron_affinity_eV": 4.25}, "fit": "2 cells of InP(110) on 1 of LaYO₃(100), with [001] along [001], in 49.8 Å² and 104 atoms; the film is strained by +2.0% and −0.3% in the plane and −0.3% along its normal", "values": {"valence_offset_eV": 2.07, "conduction_offset_eV": -2.9, "work_of_separation_J_per_m2": 1.36, "shortest_distance_across_A": 2.12, "interface_dipole_eV": 1.18, "alignment": "straddling (type I), with the lower conduction edge in InP and the higher valence edge in InP"}, "standard_errors": {}, "definitions": {"valence_offset_eV": "The film's valence edge less the substrate's.", "conduction_offset_eV": "The film's conduction edge less the substrate's.", "work_of_separation_J_per_m2": "The energy to part the interface into two relaxed slabs, with the film still strained.", "shortest_distance_across_A": "The shortest distance between an atom of the substrate and one of the film.", "interface_dipole_eV": "How far joining raises the film's levels against the substrate's, from where a common vacuum level puts them."}, "search": ["the learned potential PET-MAD, with D3's dispersion, relaxed 32 placings, and has a work of separation of 1.42 J/m² for this one", "LaYO₃ ends, before relaxing and in one cell of its face, in O₂, LaO at 0.8 Å, Y₂ at 1.2 Å, LaO at 1.5 Å", "InP ends, before relaxing and in one cell of its face, in InP, InP at 2.1 Å"], "other_endings": [], "bonding": "shortest distance across 2.12 Å (In–O, the film's atom first); contacts within 1.17 times their covalent radii and 0.7 Å of both atoms' shortest: In–O 4.0 per nm² at 2.12 Å, P–La 4.0 per nm² at 3.06–3.41 Å", "structure": {"cell_A": [[5.868, 0.0, 0.0], [0.0, 8.487, 0.0], [0.0, 0.0, 53.76]], "symbols": "O O O La Y Y La O O O O O O La Y Y La O O O O O O La Y Y La O O O O O O La Y Y La O O O O O O La Y Y La O O O O O O La Y Y La O O O In P In P In P In P In P In P In P In P In P In P In P In P In P In P In P In P In P In P In P In P In P In P", "substrate_atoms": 60, "positions_from_the_learned_potential_A": [[5.12, 4.11, 7.1], [5.12, 0.13, 7.1], [2.28, 2.12, 7.57], [5.82, 6.36, 7.75], [3.1, 0.1, 7.96], [3.1, 4.14, 7.96], [0.06, 2.12, 8.05], [3.57, 6.36, 8.17], [1.27, 4.88, 9.12], [1.27, 7.86, 9.12], [4.01, 3.69, 9.83], [4.01, 0.55, 9.83], [0.77, 2.12, 10.51], [2.8, 6.37, 10.6], [0.03, 0.01, 10.91], [0.03, 4.23, 10.92], [3.02, 2.12, 11.28], [5.15, 6.37, 11.22], [1.81, 4.83, 12.12], [1.81, 7.9, 12.12], [4.74, 3.66, 12.8], [4.74, 0.59, 12.8], [2.17, 2.12, 13.61], [0.09, 6.37, 13.68], [2.93, 0.0, 13.98], [2.93, 4.24, 13.98], [5.77, 2.12, 14.28], [3.7, 6.37, 14.34], [1.13, 4.83, 15.16], [1.13, 7.9, 15.16], [4.06, 3.66, 15.84], [4.06, 0.59, 15.84], [0.76, 2.12, 16.65], [2.84, 6.37, 16.71], [0.0, 0.0, 17.02], [0.0, 4.24, 17.02], [3.03, 2.12, 17.32], [5.1, 6.37, 17.38], [1.81, 4.83, 18.19], [1.81, 7.9, 18.19], [4.74, 3.66, 18.87], [4.74, 0.59, 18.87], [2.21, 2.12, 19.81], [0.03, 6.37, 19.99], [2.93, 8.48, 19.99], [2.93, 4.25, 19.99], [5.74, 2.12, 20.37], [3.58, 6.37, 20.35], [1.2, 4.75, 21.3], [1.19, 8.0, 21.29], [4.16, 3.69, 21.85], [4.17, 0.56, 21.84], [0.6, 2.12, 22.68], [2.93, 6.36, 22.7], [0.04, 8.42, 23.13], [0.04, 4.31, 23.13], [2.85, 2.12, 22.98], [5.24, 6.37, 22.62], [2.09, 4.43, 24.02], [2.09, 8.28, 24.01], [3.37, 4.22, 46.02], [4.58, 6.34, 46.66], [0.03, 6.34, 44.45], [1.47, 4.22, 44.37], [2.97, 4.22, 42.27], [4.43, 6.34, 42.33], [0.02, 6.34, 40.23], [1.46, 4.21, 40.23], [2.95, 4.21, 38.16], [4.4, 6.34, 38.16], [0.02, 6.34, 36.08], [1.46, 4.21, 36.08], [2.95, 4.21, 34.01], [4.4, 6.34, 34.01], [0.02, 6.34, 31.93], [1.46, 4.21, 31.93], [2.96, 4.21, 29.88], [4.39, 6.34, 29.87], [0.02, 6.35, 27.82], [1.45, 4.22, 27.82], [3.07, 4.32, 25.9], [4.62, 6.35, 25.64], [3.37, 8.47, 46.02], [4.58, 2.1, 46.66], [0.03, 2.1, 44.45], [1.47, 8.46, 44.37], [2.97, 8.46, 42.27], [4.43, 2.1, 42.33], [0.02, 2.09, 40.23], [1.46, 8.46, 40.23], [2.95, 8.46, 38.16], [4.4, 2.09, 38.16], [0.02, 2.09, 36.08], [1.46, 8.46, 36.08], [2.95, 8.46, 34.01], [4.4, 2.09, 34.01], [0.02, 2.09, 31.93], [1.46, 8.46, 31.93], [2.96, 8.48, 29.88], [4.42, 2.1, 29.83], [0.01, 2.11, 27.72], [1.45, 8.48, 27.82], [3.07, 8.39, 25.89], [4.48, 2.11, 25.56]], "relaxed_positions_A": [[5.12, 4.11, 7.1], [5.12, 0.13, 7.1], [2.28, 2.12, 7.57], [5.82, 6.36, 7.75], [3.1, 0.1, 7.96], [3.1, 4.14, 7.96], [0.06, 2.12, 8.05], [3.57, 6.36, 8.17], [1.27, 4.88, 9.12], [1.27, 7.86, 9.12], [4.01, 3.69, 9.83], [4.01, 0.55, 9.83], [0.77, 2.12, 10.51], [2.8, 6.37, 10.6], [0.03, 0.01, 10.91], [0.03, 4.23, 10.92], [3.02, 2.12, 11.28], [5.15, 6.37, 11.22], [1.81, 4.83, 12.12], [1.81, 7.9, 12.12], [4.74, 3.66, 12.8], [4.74, 0.59, 12.8], [2.17, 2.12, 13.61], [0.09, 6.37, 13.68], [2.93, 0.0, 13.98], [2.93, 4.24, 13.98], [5.77, 2.12, 14.28], [3.7, 6.37, 14.34], [1.13, 4.83, 15.16], [1.13, 7.9, 15.16], [4.06, 3.66, 15.84], [4.06, 0.59, 15.84], [0.76, 2.12, 16.65], [2.84, 6.37, 16.71], [0.0, 0.0, 17.02], [0.0, 4.24, 17.02], [3.03, 2.12, 17.32], [5.1, 6.37, 17.38], [1.81, 4.83, 18.19], [1.81, 7.9, 18.19], [4.74, 3.66, 18.87], [4.74, 0.59, 18.87], [2.21, 2.12, 19.82], [0.03, 6.37, 19.96], [2.93, 8.48, 19.99], [2.93, 4.25, 19.99], [5.75, 2.12, 20.37], [3.58, 6.37, 20.33], [1.2, 4.74, 21.29], [1.19, 8.0, 21.29], [4.16, 3.71, 21.86], [4.16, 0.54, 21.85], [0.6, 2.12, 22.7], [2.93, 6.36, 22.68], [0.04, 8.42, 23.13], [0.04, 4.31, 23.13], [2.84, 2.12, 22.98], [5.25, 6.37, 22.62], [2.09, 4.44, 24.02], [2.09, 8.28, 24.02], [3.36, 4.23, 46.04], [4.57, 6.35, 46.68], [0.03, 6.35, 44.48], [1.46, 4.23, 44.39], [2.97, 4.23, 42.3], [4.42, 6.35, 42.35], [0.01, 6.35, 40.26], [1.46, 4.23, 40.26], [2.95, 4.23, 38.18], [4.39, 6.35, 38.18], [0.01, 6.35, 36.11], [1.46, 4.23, 36.11], [2.95, 4.23, 34.03], [4.39, 6.35, 34.03], [0.01, 6.35, 31.95], [1.46, 4.23, 31.95], [2.96, 4.21, 29.89], [4.38, 6.35, 29.89], [0.01, 6.35, 27.82], [1.45, 4.23, 27.83], [3.07, 4.32, 25.9], [4.62, 6.35, 25.64], [3.36, 8.48, 46.04], [4.57, 2.11, 46.68], [0.03, 2.11, 44.48], [1.46, 8.47, 44.39], [2.97, 8.47, 42.3], [4.42, 2.11, 42.35], [0.01, 2.1, 40.26], [1.46, 8.47, 40.26], [2.95, 8.47, 38.18], [4.39, 2.1, 38.18], [0.01, 2.1, 36.11], [1.46, 8.47, 36.11], [2.95, 8.47, 34.03], [4.39, 2.1, 34.03], [0.01, 2.1, 31.95], [1.46, 8.47, 31.95], [2.95, 8.49, 29.89], [4.42, 2.1, 29.85], [-0.0, 2.11, 27.72], [1.45, 8.48, 27.83], [3.07, 8.39, 25.89], [4.49, 2.11, 25.56]], "largest_force_eV_per_A": 0.07}, "run_times": ["structure search with the learned potential PET-MAD and D3 (104 atoms): 199 s on 16 vCPUs (AMD EPYC).", "r²SCAN+rVV10 potentials and edges of a bulk crystal in our DFT code, 2 runs (2 to 20 atoms): 8 to 13 s each on 16 vCPUs (AMD EPYC, Intel Xeon).", "HSE06 band edges of a bulk crystal in our DFT code (20 atoms): 29 s on 60 vCPUs (AMD EPYC).", "HSE06 band edges of a bulk crystal in our DFT code (2 atoms): 19 s on 16 vCPUs (Intel Xeon).", "r²SCAN+rVV10 relaxation of a slab in our DFT code, 3 runs (44 to 104 atoms): 40 to 149 s each on 16 vCPUs (AMD EPYC, Intel Xeon).", "r²SCAN+rVV10 single point of a slab in our DFT code, 3 runs (44 to 104 atoms): 72 to 136 s each on 16 vCPUs (AMD EPYC, Intel Xeon)."]}